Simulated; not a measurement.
{"formula": "Ba3MgPtO6", "space_group": "R-3c", "property": "lattice thermal conductivity", "of": {"temperature_K": 300}, "method": {"name": "the phonons' Boltzmann equation with three-phonon, four-phonon and isotope scattering, and wave-like tunnelling between branches, on forces from r²SCAN", "program": "The DFT code, phono3py 4.13 and FourPhonon 1.3, with our own scripts for the force constants", "known_error": "In our test of r²SCAN near 300 K on 44 crystals that are bonded in three dimensions, it lay typically 13% above single crystals' measured values and 50% above polycrystals', and one in ten was off by a factor of 2."}, "notes": ["The crystal is taken as perfectly ordered, and any mixing of its elements on one kind of site, as in a solid solution, would usually lower the conductivity, and greatly if their masses differ widely.", "The conductivity is a mean over directions, for the perfect lattice as it is at 0 K, whether or not that survives to this temperature.", "The force constants were fitted to the forces in 64 randomly displaced supercells, with Born charges found by perturbation theory with r²SCAN.", "The strongest bonds set the cubic forces' share, which says little of a loosely held atom.", "The carriers' medians are weighted by the heat that each mode carries, and that of the free path needn't be the product of the other two. These medians follow whichever modes still carry the heat, so more scattering can raise them.", "Branches are counted from the lowest at each wavevector.", "The phonons' mesh has 375 wavevectors, and a listed mode's share of the heat is that of all its equivalent wavevectors together. The modes nearest Γ also stand for the longer waves that the mesh misses, so their shares, and those of the lowest frequencies, depend on the mesh.", "Tunnelling between branches is in the conductivity, and is left out of the shares of the heat and of the medians.", "Wavevectors q are in the reciprocal axes of the conventional cell.", "The values leave out spin–orbit coupling.", "The remaining notes are on the crystal's structure and ground state.", "In our tests on compounds of Rh, Ir, Pd, Pt or Au with oxygen or a halogen, the gap in r²SCAN was typically 30 to 50% narrower than HSE06's, which may itself be too wide.", "With spin–orbit coupling a gap in r²SCAN is usually too narrow, so it needn't be nearer the real one than the gap without."], "values": {"conductivity_W_per_m_K": 5.0, "conductivity_by_axis_W_per_m_K": {"a": 4.2, "b": 4.2, "c": 6.4}, "isotopically_pure_conductivity_W_per_m_K": 5.0, "conductivity_in_100_nm_grains_W_per_m_K": 3.5, "conductivity_by_axis_within_one_100_nm_grain_W_per_m_K": {"a": 2.8, "b": 2.8, "c": 4.8}, "frequency_below_which_heat_is_carried_in_100_nm_grains_cm-1": {"50%": 72, "90%": 177}, "percent_of_heat_by_the_lowest_three_branches_in_100_nm_grains": 54, "lattice_thermal_diffusivity_mm2_per_s": 2.2, "isochoric_heat_capacity_MJ_per_m3_K": 2.25, "heat_carriers": {"median_free_path_nm": 34, "median_speed_km_per_s": 2.6, "median_lifetime_ps": 12, "percent_of_heat_capacity_that_carries_half_the_heat": 0.98}, "frequency_below_which_heat_is_carried_cm-1": {"50%": 55, "90%": 161}, "percent_of_heat_by_frequency_cm-1": {"0 to 50": 46, "50 to 100": 27, "100 to 150": 16, "150 to 200": 5, "200 to 250": 1, "250 to 300": 0, "300 to 350": 2, "over 350": 3}, "percent_of_heat_by_branch": {"1": 16, "2": 25, "3": 26, "4": 2, "5": 1, "6": 1, "7 to 66": 30}, "modes_that_carry_the_most_heat": [{"branch": 3, "at": "q = (1/5, 0, 0)", "equivalent_wavevectors": 6, "frequency_cm-1": 38, "speed_km_per_s": 4.9, "lifetime_ps": 39, "percent_of_heat": 7.7}, {"branch": 3, "at": "q = (0, 0, 1/5)", "equivalent_wavevectors": 2, "frequency_cm-1": 32, "speed_km_per_s": 5.3, "lifetime_ps": 60, "percent_of_heat": 3.6}, {"branch": 2, "at": "q = (1/5, 0, 0)", "equivalent_wavevectors": 6, "frequency_cm-1": 20, "speed_km_per_s": 2.7, "lifetime_ps": 52, "percent_of_heat": 3.1}, {"branch": 2, "at": "q = (1/5, 0, 1/5)", "equivalent_wavevectors": 6, "frequency_cm-1": 29, "speed_km_per_s": 3.1, "lifetime_ps": 50, "percent_of_heat": 3.1}, {"branch": 2, "at": "q = (0, 1/5, 1/5)", "equivalent_wavevectors": 6, "frequency_cm-1": 30, "speed_km_per_s": 3.0, "lifetime_ps": 49, "percent_of_heat": 3.0}, {"branch": 3, "at": "q = (0, 1/5, 1/5)", "equivalent_wavevectors": 6, "frequency_cm-1": 45, "speed_km_per_s": 4.5, "lifetime_ps": 18, "percent_of_heat": 2.4}, {"branch": 3, "at": "q = (1/5, 0, 1/5)", "equivalent_wavevectors": 6, "frequency_cm-1": 46, "speed_km_per_s": 4.5, "lifetime_ps": 17, "percent_of_heat": 2.3}, {"branch": 3, "at": "q = (1/5, 1/5, 0)", "equivalent_wavevectors": 6, "frequency_cm-1": 65, "speed_km_per_s": 4.6, "lifetime_ps": 16, "percent_of_heat": 2.0}], "heat_capacity_weighted_anharmonic_linewidth_percent_of_frequency": 2.2, "cubic_forces_at_classical_thermal_displacements_percent_of_harmonic": 16, "four_phonon_percent_of_heat_carrying_phonons_scattering": 5, "tunnelling_percent_of_conductivity": 7}, "structure": {"cell": {"a": 10.156, "c": 11.356}, "sites": [["Ba", "18e", 0.3633, 0, 0.25], ["Mg", "6a", 0, 0, 0.25], ["Pt", "6b", 0, 0, 0], ["O", "36f", 0.0172, 0.1619, 0.3836]], "relaxed_in": "r²SCAN", "starting_structure": "a guess, made by putting other elements into another crystal's structure, and relaxing or resizing it with learned potentials"}, "ground_state": {"method": "r²SCAN", "program": "dft", "energy_above_hull_meV_per_atom": 0, "magnetic_order": "none"}, "notes_on_the_results": {"notes": ["The conductivity would be 5% higher without four-phonon scattering, and unchanged in the relaxation-time approximation.", "Our own correction for the longest sound waves, which phono3py's mesh samples poorly, gives 12% of the conductivity.", "The grains' walls are taken to scatter every phonon. The conductivity in grains includes 0.34 W/(m K) of tunnelling, which was calculated again with the walls' scattering added to the modes' widths. The values by axis within one grain include tunnelling.", "Tunnelling isn't calculated again for the mean values without four-phonon scattering and with one isotope of each element, but is held at 0.34 W/(m K).", "By the fitted force constants, the lowest optical mode at Γ is 87 cm⁻¹, moving the atoms mostly along c, with 100% of its kinetic energy on Ba; and the lowest mode of the waves that double the cell, at q = (1/2, 0, 1/2), is 59 cm⁻¹, moving the atoms mostly perpendicular to c, with 68% of its kinetic energy on Ba and 20% on Pt. A mode can be low because its atoms are heavy, so these shares needn't show which atom is held most loosely.", "A separate calculation of its harmonic spectrum, by frozen waves, found no imaginary mode at its own wavevectors."]}, "run_times": {"this_property": ["Drawing of randomly displaced supercells: 3 s on 4 vCPUs (AMD EPYC).", "r²SCAN single point, 68 runs: from 8 s (66 atoms, 4 k-points) to 31 s (110 atoms, 2×2×2 k-mesh) on 16 vCPUs (AMD EPYC), summing to 18 min.", "r²SCAN DFPT permittivity and Born charges with their ground state (22 atoms, 32 k-points, further k-points of its own for the field's response): 13 s on 16 vCPUs (AMD EPYC).", "phono3py and FourPhonon, phonon Boltzmann transport with three-phonon scattering and randomly sampled four-phonon processes, after a fit of force constants to given forces (22 atoms, 375 three-phonon q-points): 5.5 min on 16 vCPUs (AMD EPYC).", "Together these used 6.4 vCPU-hours."]}}